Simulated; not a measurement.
{"formula": "CuIrSiS4", "space_group": "Imma", "property": "Bader charges", "method": {"name": "r²SCAN, with Bader's analysis of the density", "program": "our DFT code", "known_error": "In our tests on over 100 crystals, our DFT code's and VASP's mean charges of an element differed by 0.01 e in the median, and by about 0.3 e at most, in perchlorates, where our DFT code's match a calculation with all the electrons."}, "notes": ["Sites are numbered by element in the order of the structure's list, and are given only where an element's atoms differ by 0.05 e or more.", "A Bader charge is not an oxidation state: in a salt it's usually smaller, and in an alloy it also counts how the atoms share the space.", "Our own script averages the atoms' charges, and gives any maximum of the density on a bond between two like atoms of a non-metal or metalloid to those atoms.", "The values leave out spin–orbit coupling.", "The remaining notes are on the crystal's structure and ground state.", "r²SCAN puts Cu's and Ag's filled d levels too high, so such a compound's gap is typically 0.6 to 1.1 eV too narrow, and can close."], "values": {"mean_charges_e": {"Cu": 0.56, "Ir": 0.62, "Si": 2.35, "S": -0.88}, "charges_of_unlike_sites_e": {"S1": -0.98, "S2": -0.78}, "mean_basin_volumes_Å3": {"Cu": 14.0, "Si": 6.2, "Ir": 15.3, "S": 20.2}}, "structure": {"cell": {"a": 6.84, "b": 7.052, "c": 9.648}, "sites": [["Cu", "4e", 0, 0.25, 0.6207], ["Si", "4c", 0.25, 0.25, 0.25], ["Ir", "4a", 0, 0, 0], ["S", "8h", 0, -0.02, 0.7559], ["S", "8i", 0.2284, 0.25, 0.0139]], "relaxed_in": "r²SCAN", "starting_structure": "a guess, made by putting other elements into a known structure and scaling its cell"}, "ground_state": {"method": "r²SCAN", "program": "our DFT code", "energy_above_hull_meV_per_atom": 0, "magnetic_order": "none"}, "run_times": {"this_property": ["Our DFT code, r²SCAN single point with Bader charges (14 atoms, 192 k-points): 37 s on 4 vCPUs (AMD EPYC)."]}}